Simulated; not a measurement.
{"series": "Core-level shifts of the host's atoms around a guest on a site of Si next to F on a site of C in 4H-SiC", "what_changes": "the guest and the charge, and with them at times the shape or the kind of site", "about": "These values are gathered from the members' own records, and the series may have further members that aren't given here. A pair of members is compared in the methods that have both. The methods disagree on it if two put it in opposite orders, each by more than any stated margin, and it's otherwise too close to tell if one is within that margin. Signs are counted likewise. A percentage is null where the mean size is within the margin. Agreement between methods doesn't show that they're right.", "quantities": [{"quantity": "the C 1s shift of any C that is bonded to H, or else of the defect's own C, or else of the one whose bonds it changes most, or if our count of bonds finds none, of the one within 5.5 Å that has the largest initial-state shift, against its own site in the perfect crystal (or, if it's on none, the mean of the sites), in eV", "methods_and_checks": ["Each is a ΔSCF shift in VASP, with a whole core hole, on r²SCAN's structure in a cell of 160 sites, and is positive for a higher binding energy. A small v is a vacancy. This method missed its lab check: r²SCAN's shifts of hosts' atoms were a mean 56% off those measured for the same bonds at surfaces, at interfaces and in films, mostly too large at charged defects and too small at neutral ones, and its shifts of guests were 89% off. That of Si–H in silicon had the wrong sign, and no metal's line was checked."], "members": [{"member": "Al_Si–F_C(+2)", "note": "The C is on or near a site of its own, 1.9 Å from the nearest part of the defect, and has 3 Si at 1.85 to 1.88 Å and 1 Al at 1.93 Å. The site of C that holds F is of kind 2 of 2, which has 4 Si at 1.89 Å in the perfect crystal. The site of Si that holds Al is of kind 2 of 2, which has 4 C at 1.89 to 1.90 Å in the perfect crystal.", "r²SCAN": 0.22, "HSE06": 0.22, "PBEsol": 0.24}, {"member": "Al_Si–F_C(0)", "note": "The C is on or near a site of its own, 1.9 Å from the nearest part of the defect, and has 3 Si at 1.85 to 1.86 Å and 1 Al at 1.93 Å. The site of C that holds F is of kind 2 of 2, which has 4 Si at 1.89 Å in the perfect crystal. The site of Si that holds Al is of kind 2 of 2, which has 4 C at 1.89 to 1.90 Å in the perfect crystal. Another C's initial-state shift in r²SCAN is the other way, +0.46 eV against this one's -0.67.", "r²SCAN": -0.62, "HSE06": -0.63, "PBEsol": -0.58}, {"member": "As_Si–F_C(+2)", "note": "The C is on or near a site of its own, 2.0 Å from the nearest part of the defect, and has 3 Si at 1.88 to 1.89 Å and 1 As at 1.98 Å. The site of C that holds F is of kind 2 of 2, which has 4 Si at 1.89 Å in the perfect crystal. The site of Si that holds As is of kind 2 of 2, which has 4 C at 1.89 to 1.90 Å in the perfect crystal.", "r²SCAN": 1.0, "HSE06": 1.01, "PBEsol": 1.0}, {"member": "As_Si–F_C(0)", "note": "The C is on or near a site of its own, 2.0 Å from the nearest part of the defect, and has 3 Si at 1.86 to 1.90 Å and 1 As at 2.00 Å. The site of Si that holds As is of kind 2 of 2, which has 4 C at 1.89 to 1.90 Å in the perfect crystal. The site of C that holds F is of kind 2 of 2, which has 4 Si at 1.89 Å in the perfect crystal. Another C's initial-state shift in r²SCAN is the other way, -0.18 eV against this one's +0.49.", "r²SCAN": 0.22, "HSE06": 0.23, "PBEsol": 0.21}, {"member": "B_Si–F_C(+2)", "note": "The C is on or near a site of its own, 1.6 Å from the nearest part of the defect, and has 1 B at 1.63 Å and 3 Si at 1.91 to 1.92 Å. The site of Si that holds B is of kind 1 of 2, which has 4 C at 1.88 to 1.89 Å in the perfect crystal. The site of C that holds F is of kind 1 of 2, which has 4 Si at 1.88 to 1.90 Å in the perfect crystal.", "r²SCAN": 0.86, "HSE06": 0.87, "PBEsol": 0.84}, {"member": "Be_Si–F_C(+1)", "note": "The C is on or near a site of its own, 1.8 Å from the nearest part of the defect, and has 1 Be at 1.80 Å and 3 Si at 1.84 to 1.85 Å. The site of C that holds F is of kind 2 of 2, which has 4 Si at 1.89 Å in the perfect crystal. The site of Si that holds Be is of kind 2 of 2, which has 4 C at 1.89 to 1.90 Å in the perfect crystal. Another C's initial-state shift in r²SCAN is the other way, +0.81 eV against this one's -0.50.", "r²SCAN": -0.48, "HSE06": -0.48, "PBEsol": -0.43}], "agreement": {"margin": 0.1, "all methods": {"on_each_member's_sign": {"agree": 6, "disagree": 0}, "on_each_pair's_order": {"agree": 14, "disagree": 0, "too_close_to_tell": 1}}, "HSE06 against r²SCAN": {"on_each_member's_sign": {"agree": 6, "disagree": 0}, "on_each_pair's_order": {"agree": 14, "disagree": 0, "too_close_to_tell": 1}, "mean_difference": 0.00333, "mean_absolute_difference_as_percent_of_the_mean_size": 1.2, "mean_absolute_difference_in_changes_between_members_as_percent_of_their_mean_size": 1.2}, "PBEsol against r²SCAN": {"on_each_member's_sign": {"agree": 6, "disagree": 0}, "on_each_pair's_order": {"agree": 14, "disagree": 0, "too_close_to_tell": 1}, "mean_difference": 0.0133, "mean_absolute_difference_as_percent_of_the_mean_size": 4.1, "mean_absolute_difference_in_changes_between_members_as_percent_of_their_mean_size": 4.3}}}, {"quantity": "the Si 2p shift of the defect's own Si, or else of the one whose bonds it changes most, or if our count of bonds finds none, of the one within 5.5 Å that has the largest initial-state shift, against its own site in the perfect crystal (or, if it's on none, the mean of the sites), in eV", "methods_and_checks": ["Each is a ΔSCF shift in VASP, with a whole core hole, on r²SCAN's structure in a cell of 160 sites, and is positive for a higher binding energy. A small v is a vacancy. This method missed its lab check: r²SCAN's shifts of hosts' atoms were a mean 56% off those measured for the same bonds at surfaces, at interfaces and in films, mostly too large at charged defects and too small at neutral ones, and its shifts of guests were 89% off. That of Si–H in silicon had the wrong sign, and no metal's line was checked. In our tests on a few gas molecules, the frozen core of this PAW file for Si made Si 2p shifts about 10% larger than all-electron ΔSCF's in PySCF with bonds to F or Cl, and about 20% with bonds to O."], "members": [{"member": "B_Si–F_C(0)", "note": "The Si is on or near a site of its own, 1.6 Å from the nearest part of the defect, and has 1 F at 1.64 Å and 3 C at 1.83 to 1.85 Å. The site of C that holds F is of kind 2 of 2, which has 4 Si at 1.89 Å in the perfect crystal. The site of Si that holds B is of kind 2 of 2, which has 4 C at 1.89 to 1.90 Å in the perfect crystal.", "r²SCAN": 0.79, "HSE06": 0.79, "PBEsol": 0.7}, {"member": "Be_Si–F_C(-1)", "note": "The Si is on or near a site of its own, 1.7 Å from the nearest part of the defect, and has 1 F at 1.67 Å and 3 C at 1.83 to 1.86 Å. The site of C that holds F is of kind 2 of 2, which has 4 Si at 1.89 Å in the perfect crystal. The site of Si that holds Be is of kind 2 of 2, which has 4 C at 1.89 to 1.90 Å in the perfect crystal. Another Si's initial-state shift in r²SCAN is the other way, -0.64 eV against this one's +0.47.", "r²SCAN": 0.64, "HSE06": 0.65, "PBEsol": 0.55}], "agreement": {"margin": 0.1, "all methods": {"on_each_member's_sign": {"agree": 2, "disagree": 0}, "on_each_pair's_order": {"agree": 1, "disagree": 0}}, "HSE06 against r²SCAN": {"on_each_member's_sign": {"agree": 2, "disagree": 0}, "on_each_pair's_order": {"agree": 1, "disagree": 0}, "mean_difference": 0.005, "mean_absolute_difference_as_percent_of_the_mean_size": 0.7, "mean_absolute_difference_in_changes_between_members_as_percent_of_their_mean_size": 6.7}, "PBEsol against r²SCAN": {"on_each_member's_sign": {"agree": 2, "disagree": 0}, "on_each_pair's_order": {"agree": 1, "disagree": 0}, "mean_difference": -0.09, "mean_absolute_difference_as_percent_of_the_mean_size": 12.6, "mean_absolute_difference_in_changes_between_members_as_percent_of_their_mean_size": 0.0}}}]}